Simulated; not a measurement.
{"material": "Pnma InSbS₃(001) on P-3m1 ZrS₂(0001)", "family": "junctions of semiconductors and insulators", "design": {"substrate": "ZrS2", "film": "InSbS3", "fit": 1}, "method": "One abrupt interface between two stoichiometric slabs in vacuum, at 0 K, with the film strained to the substrate. Indices are on the axes of each space group's standard setting. Each crystal was relaxed beforehand in r²SCAN+rVV10 in VASP. The learned potential PET-MAD ranked its faces and endings, and with D3 chose the arrangement, and but for magnetic metals and some other magnets set the film's thinning and inner displacements and each slab's far face, which DFT holds as they are. r²SCAN+rVV10 in our DFT code (PAW, 480 eV, dipole correction) relaxed up to 6 Å on each side of the interface, and the same atoms of each slab alone, for up to three pairs of endings. The values are those of the pair with the highest work of separation less the cost of its two cuts, which is the potential's less what the bare slabs gain in DFT. Band edges are those of the unstrained bulk crystals in HSE06, plus any spin–orbit shift from r²SCAN in VASP, lined up by the atoms' potentials in each slab's middle, and followed to the interface along any field there.", "check_against_measurements": {"summary": "The valence offsets were compared with published measurements on 103 pairs, whatever face was measured, and the conduction offsets on 40, many of them derived from measured gaps. They were 0.91 and 0.93 eV off (root mean square). Half of the valence offsets were within 0.38 eV, but 19 missed by over 1 eV, and the worst by 3.9 eV. Sorted afterwards, those with a face that is said to be made neutral by a partly filled plane, or with a warning of a field, did no better than predicting no change, and those with a gap of over 6 eV were about 1.2 eV off. The work and the dipole are unchecked. About a fifth of the library was added after this comparison: most of its magnets, ordered alloys and semimetals, every crystal of over 24 atoms, and those with Pr, Nd or a noble gas.", "properties": {"valence offset": {"bar": "missed, with a mean error in a change of 0.92 eV, against a bar of 0.35 and 1.76 for predicting no change", "least_change_taken_as_resolved": "0.95 eV"}, "conduction offset": {"bar": "missed, with a mean error in a change of 0.70 eV, against a bar of 0.35 and 1.42 for predicting no change", "least_change_taken_as_resolved": "0.95 eV"}}}, "warnings": ["Nothing tests how far the two crystals would react in time, or whether this interface could be grown. Other faces, endings or oxygen contents can give very different values."], "substrate": {"formula": "ZrS2", "space_group": "P-3m1", "lattice_lengths_A": [3.678, 3.678, 5.856], "face": "(0001)", "cells_in_the_ending": 1, "outer_planes_before_relaxing": "S, Zr at 1.4 Å, S at 2.9 Å", "on_the_relaxed_bare_face": "each element's outermost atom lies at a depth of 0.0 Å for S and 1.4 Å for Zr", "hse06_gap_eV": 1.67, "r2scan_rvv10_gap_without_spin_orbit_coupling_eV": 1.17, "spin_orbit_coupling_included": true, "bare_ionisation_energy_eV": 6.84, "bare_electron_affinity_eV": 5.17}, "film": {"formula": "InSbS3", "space_group": "Pnma", "lattice_lengths_A": [9.315, 3.827, 13.332], "face": "(001)", "cells_in_the_ending": 1, "outer_planes_before_relaxing": "S, Sb at 0.8 Å, S at 1.2 Å, In at 2.2 Å", "on_the_relaxed_bare_face": "each element's outermost atom lies at a depth of 0.0 Å for S, 1.0 Å for Sb and 2.2 Å for In", "note": "The lattice lengths are the unstrained crystal's, and the bare levels the strained film's.", "hse06_gap_eV": 2.15, "r2scan_rvv10_gap_without_spin_orbit_coupling_eV": 1.7, "spin_orbit_coupling_included": true, "bare_ionisation_energy_eV": 6.51, "bare_electron_affinity_eV": 4.36}, "fit": "2 cells of InSbS₃(001) on 6 of ZrS₂(0001), with [010] along [11-20], in 70.3 Å² and 132 atoms; the film is strained by +2.6% and −3.9% in the plane and +0.2% along its normal", "values": {"valence_offset_eV": 0.3, "conduction_offset_eV": 0.78, "work_of_separation_J_per_m2": 0.21, "shortest_distance_across_A": 3.26, "interface_dipole_eV": -0.03, "alignment": "staggered (type II), with the lower conduction edge in ZrS₂ and the higher valence edge in InSbS₃"}, "standard_errors": {}, "definitions": {"valence_offset_eV": "The film's valence edge less the substrate's.", "conduction_offset_eV": "The film's conduction edge less the substrate's.", "work_of_separation_J_per_m2": "The energy to part the interface into two relaxed slabs, with the film still strained.", "shortest_distance_across_A": "The shortest distance between an atom of the substrate and one of the film.", "interface_dipole_eV": "How far joining raises the film's levels against the substrate's, from where a common vacuum level puts them."}, "search": ["the learned potential PET-MAD, with D3's dispersion, relaxed 32 placings, and has a work of separation of 0.24 J/m² for this one", "ZrS₂ ends, before relaxing and in one cell of its face, in S, Zr at 1.4 Å, S at 2.9 Å", "InSbS₃ ends, before relaxing and in one cell of its face, in S, Sb at 0.8 Å, S at 1.2 Å, In at 2.2 Å"], "other_endings": [], "bonding": "shortest distance across 3.26 Å (S–S, the film's atom first); contacts within 1.17 times their covalent radii and 0.7 Å of both atoms' shortest: none", "structure": {"cell_A": [[3.678, 0.0, 0.0], [0.0, 19.111, 0.0], [0.0, 0.0, 56.0]], "symbols": "S Zr S S Zr S S Zr S S Zr S S Zr S S Zr S S Zr S S Zr S S Zr S S Zr S S Zr S S Zr S S Zr S S Zr S S Zr S S Zr S S Zr S S Zr S S Zr S S Zr S S Zr S S Zr S S Zr S S Zr S S Sb S In S S In S Sb S S Sb S In S S In S Sb S S Sb S In S S In S Sb S S Sb S In S S In S Sb S S Sb S In S S In S Sb S S Sb S In S S In S Sb S", "substrate_atoms": 72, "positions_from_the_learned_potential_A": [[1.84, 1.05, 6.99], [3.67, 19.1, 8.43], [3.68, 2.12, 9.86], [1.84, 1.06, 12.78], [0.0, 0.0, 14.22], [3.68, 2.12, 15.66], [1.84, 1.06, 18.64], [0.0, 0.0, 20.08], [3.68, 2.12, 21.52], [1.85, 1.06, 24.39], [0.01, 19.1, 25.81], [0.01, 2.08, 27.3], [3.68, 4.24, 6.99], [1.84, 3.17, 8.43], [1.84, 5.3, 9.86], [3.68, 4.25, 12.78], [1.84, 3.19, 14.22], [1.84, 5.31, 15.66], [3.68, 4.25, 18.64], [1.84, 3.19, 20.08], [1.84, 5.31, 21.52], [0.01, 4.23, 24.43], [1.85, 3.15, 25.87], [1.85, 5.26, 27.3], [1.84, 7.42, 6.99], [3.67, 6.36, 8.43], [3.68, 8.49, 9.86], [1.84, 7.43, 12.78], [3.68, 6.37, 14.22], [3.68, 8.49, 15.66], [1.84, 7.43, 18.64], [3.68, 6.37, 20.08], [3.68, 8.49, 21.52], [1.85, 7.44, 24.47], [0.01, 6.33, 25.87], [0.01, 8.45, 27.36], [3.68, 10.61, 6.99], [1.84, 9.54, 8.43], [1.84, 11.67, 9.86], [3.68, 10.62, 12.78], [1.84, 9.56, 14.22], [1.84, 11.68, 15.66], [3.68, 10.62, 18.64], [1.84, 9.56, 20.08], [1.84, 11.68, 21.52], [0.01, 10.61, 24.52], [1.85, 9.54, 25.93], [1.85, 11.64, 27.42], [1.84, 13.79, 6.99], [3.67, 12.73, 8.43], [3.68, 14.86, 9.86], [1.84, 13.8, 12.78], [3.68, 12.74, 14.22], [3.68, 14.86, 15.66], [1.84, 13.8, 18.64], [3.68, 12.74, 20.08], [3.68, 14.86, 21.52], [1.85, 13.74, 24.51], [0.01, 12.71, 25.99], [0.01, 14.88, 27.35], [3.68, 16.98, 6.99], [1.84, 15.91, 8.43], [1.84, 18.05, 9.86], [3.68, 16.99, 12.78], [1.84, 15.93, 14.22], [1.84, 18.05, 15.66], [3.68, 16.99, 18.64], [1.84, 15.93, 20.08], [1.84, 18.05, 21.52], [0.01, 16.94, 24.43], [1.85, 15.89, 25.87], [1.84, 18.07, 27.26], [0.04, 10.49, 49.01], [1.88, 9.02, 48.05], [1.88, 13.61, 47.82], [0.04, 12.15, 46.85], [0.04, 16.78, 46.32], [1.88, 10.34, 45.97], [1.88, 14.92, 45.64], [0.04, 13.48, 44.61], [0.04, 17.95, 44.09], [1.88, 16.38, 43.37], [1.88, 11.6, 42.27], [0.04, 13.16, 41.51], [0.04, 18.26, 41.03], [1.88, 10.16, 40.02], [1.88, 14.97, 39.68], [0.04, 11.96, 39.26], [0.04, 16.77, 38.92], [1.88, 8.67, 37.91], [1.88, 13.76, 37.44], [0.04, 15.32, 36.67], [0.04, 10.54, 35.61], [1.88, 8.96, 34.87], [1.88, 13.45, 34.4], [0.04, 12.0, 33.37], [0.04, 16.64, 33.08], [1.88, 10.16, 32.65], [1.88, 14.77, 32.18], [0.04, 13.31, 31.21], [0.05, 17.9, 30.96], [1.88, 16.37, 30.1], [0.04, 0.94, 49.01], [1.88, 18.58, 48.05], [1.88, 4.06, 47.82], [0.04, 2.6, 46.85], [0.04, 7.23, 46.32], [1.88, 0.78, 45.97], [1.88, 5.37, 45.64], [0.04, 3.93, 44.61], [0.04, 8.4, 44.09], [1.88, 6.82, 43.37], [1.88, 2.05, 42.27], [0.04, 3.61, 41.51], [0.04, 8.71, 41.03], [1.88, 0.6, 40.02], [1.88, 5.41, 39.68], [0.04, 2.4, 39.26], [0.04, 7.21, 38.92], [1.88, 18.22, 37.91], [1.88, 4.2, 37.44], [0.04, 5.76, 36.67], [0.04, 0.99, 35.61], [1.88, 18.52, 34.87], [1.88, 3.9, 34.38], [0.04, 2.46, 33.34], [0.04, 7.12, 33.07], [1.88, 0.61, 32.64], [1.88, 5.27, 32.16], [0.04, 3.81, 31.19], [0.04, 8.43, 30.95], [1.87, 6.92, 30.08]], "relaxed_positions_A": [[1.84, 1.05, 6.99], [3.67, 19.1, 8.43], [3.68, 2.12, 9.86], [1.84, 1.06, 12.78], [0.0, 0.0, 14.22], [3.68, 2.12, 15.66], [1.84, 1.06, 18.64], [0.0, 0.0, 20.08], [3.68, 2.12, 21.52], [1.84, 1.06, 24.39], [0.01, 19.1, 25.82], [0.01, 2.09, 27.3], [3.68, 4.24, 6.99], [1.84, 3.17, 8.43], [1.84, 5.3, 9.86], [3.68, 4.25, 12.78], [1.84, 3.19, 14.22], [1.84, 5.31, 15.66], [3.68, 4.25, 18.64], [1.84, 3.19, 20.08], [1.84, 5.31, 21.52], [0.01, 4.23, 24.43], [1.85, 3.16, 25.86], [1.85, 5.26, 27.3], [1.84, 7.42, 6.99], [3.67, 6.36, 8.43], [3.68, 8.49, 9.86], [1.84, 7.43, 12.78], [3.68, 6.37, 14.22], [3.68, 8.49, 15.66], [1.84, 7.43, 18.64], [3.68, 6.37, 20.08], [3.68, 8.49, 21.52], [1.85, 7.44, 24.47], [0.01, 6.33, 25.88], [0.01, 8.45, 27.37], [3.68, 10.61, 6.99], [1.84, 9.54, 8.43], [1.84, 11.67, 9.86], [3.68, 10.62, 12.78], [1.84, 9.56, 14.22], [1.84, 11.68, 15.66], [3.68, 10.62, 18.64], [1.84, 9.56, 20.08], [1.84, 11.68, 21.52], [0.01, 10.61, 24.52], [1.85, 9.54, 25.94], [1.85, 11.64, 27.43], [1.84, 13.79, 6.99], [3.67, 12.73, 8.43], [3.68, 14.86, 9.86], [1.84, 13.8, 12.78], [3.68, 12.74, 14.22], [3.68, 14.86, 15.66], [1.84, 13.8, 18.64], [3.68, 12.74, 20.08], [3.68, 14.86, 21.52], [1.85, 13.74, 24.52], [0.01, 12.72, 26.0], [0.01, 14.88, 27.36], [3.68, 16.98, 6.99], [1.84, 15.91, 8.43], [1.84, 18.05, 9.86], [3.68, 16.99, 12.78], [1.84, 15.93, 14.22], [1.84, 18.05, 15.66], [3.68, 16.99, 18.64], [1.84, 15.93, 20.08], [1.84, 18.05, 21.52], [0.01, 16.94, 24.44], [1.85, 15.9, 25.89], [1.84, 18.08, 27.27], [0.04, 10.54, 49.11], [1.88, 9.07, 48.15], [1.88, 13.66, 47.92], [0.04, 12.2, 46.95], [0.04, 16.82, 46.42], [1.88, 10.38, 46.07], [1.88, 14.97, 45.74], [0.04, 13.52, 44.72], [0.04, 17.99, 44.19], [1.88, 16.42, 43.47], [1.88, 11.65, 42.37], [0.04, 13.21, 41.61], [0.04, 18.3, 41.13], [1.88, 10.2, 40.12], [1.88, 15.01, 39.78], [0.04, 12.0, 39.36], [0.04, 16.81, 39.02], [1.88, 8.71, 38.01], [1.88, 13.8, 37.54], [0.04, 15.36, 36.77], [0.04, 10.59, 35.71], [1.88, 9.01, 34.99], [1.88, 13.47, 34.44], [0.04, 12.02, 33.43], [0.04, 16.6, 33.1], [1.88, 10.17, 32.74], [1.88, 14.76, 32.2], [0.04, 13.29, 31.23], [0.04, 17.86, 31.01], [1.88, 16.36, 30.1], [0.04, 0.98, 49.11], [1.88, 18.62, 48.15], [1.88, 4.1, 47.92], [0.04, 2.64, 46.95], [0.04, 7.27, 46.42], [1.88, 0.83, 46.07], [1.88, 5.41, 45.74], [0.04, 3.97, 44.72], [0.04, 8.44, 44.19], [1.88, 6.87, 43.47], [1.88, 2.09, 42.37], [0.04, 3.65, 41.61], [0.04, 8.75, 41.13], [1.88, 0.64, 40.12], [1.88, 5.46, 39.78], [0.04, 2.45, 39.36], [0.04, 7.25, 39.02], [1.88, 18.27, 38.01], [1.88, 4.25, 37.54], [0.04, 5.8, 36.77], [0.04, 1.03, 35.71], [1.88, 18.58, 34.97], [1.88, 3.92, 34.41], [0.04, 2.48, 33.4], [0.04, 7.07, 33.1], [1.88, 0.62, 32.72], [1.88, 5.26, 32.18], [0.04, 3.79, 31.21], [0.04, 8.41, 31.03], [1.88, 6.93, 30.1]], "largest_force_eV_per_A": 0.016}, "run_times": ["structure search with the learned potential PET-MAD and D3 (132 atoms): 238 s on 16 vCPUs (AMD EPYC).", "r²SCAN+rVV10 potentials and edges of a bulk crystal in our DFT code, 2 runs (3 to 20 atoms): 7 to 11 s each on 16 vCPUs (Intel Xeon).", "HSE06 band edges of a bulk crystal in our DFT code, 2 runs (3 to 20 atoms): 8 to 15 s each on 16 vCPUs (AMD EPYC).", "r²SCAN+rVV10 relaxation of a slab in our DFT code, 3 runs (60 to 132 atoms): 42 to 363 s each on 16 vCPUs (AMD EPYC).", "r²SCAN+rVV10 single point of a slab in our DFT code, 3 runs (60 to 132 atoms): 28 to 139 s each on 16 vCPUs (AMD EPYC, Intel Xeon)."]}